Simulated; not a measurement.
{"formula": "GdNi2SiH", "space_group": "Cmcm", "property": "magnetic ground state among collinear orders", "method": {"name": "r²SCAN", "program": "dft", "known_error": "On compounds whose moments are Gd's in our tests, it told rightly whether a magnet has a net moment or is an antiferromagnet in 74 of 88, and gave a net moment to 14 of the 68 antiferromagnets. Its competing phases and elements may have used any of our builds. Put on one zero, their energies agreed within 0.13 meV per atom in nine of ten, but about one magnetic run in fifty ended in another state."}, "notes": ["The moments are spins alone, and a site's is that within a sphere whose radius is about 0.4 of its atom's shortest bond.", "r²SCAN can choose the wrong magnetic order in a metal."], "caution": "Some of these results are doubtful; see the notes after them.", "values": {"magnetic_order": "antiferromagnetic", "kind_of_order_is_decided_in_this_method": false, "net_moment_μB_per_formula_unit": 0.0, "site_moments_μB": {"Gd": [6.98, -6.98]}, "list_of_orders": [{"order": "spins opposed in half of the Gd–Gd pairs at 3.55 Å, none at 3.75 Å, half at 5.40 Å and all at 5.44 Å", "energy_meV_per_magnetic_atom": -0.4}, {"order": "parallel spins", "energy_meV_per_magnetic_atom": 0}, {"order": "the ground state's order (spins opposed in none of the Gd–Gd pairs at 3.55 Å, none at 3.75 Å, all at 5.40 Å and all at 5.44 Å)", "energy_meV_per_magnetic_atom": 0.6}, {"order": "spins opposed in half of the Gd–Gd pairs at 3.55 Å, none at 3.75 Å, half at 5.40 Å and none at 5.44 Å", "energy_meV_per_magnetic_atom": 0.8}, {"order": "spins opposed in all of the Gd–Gd pairs at 3.55 Å, all at 3.75 Å, half at 5.40 Å and half at 5.44 Å", "energy_meV_per_magnetic_atom": 5.3}]}, "structure": {"cell": {"a": 3.753, "b": 10.21, "c": 6.615}, "sites": [["Gd", "4c", 0, 0.4376, 0.25], ["Ni", "8f", 0, 0.1678, 0.0581], ["Si", "4c", 0, 0.7201, 0.25], ["H", "4a", 0, 0, 0]], "relaxed_in": "r²SCAN", "starting_structure": "a guess, made by putting other elements into another crystal's structure, and relaxing or resizing it with learned potentials"}, "ground_state": {"method": "r²SCAN", "program": "dft", "energy_above_hull_meV_per_atom": 0}, "notes_on_the_results": {"notes": ["By their coarse meshes of k-points, the list's energies can be several meV off.", "The magnetic order is undecided, since the lowest states are too close to rank with confidence. One of them has a net moment of 7.1 μB per formula unit, and the values are for another. Spins are parallel out to 5.16 Å, and opposed in all of the Gd–Gd pairs at 5.40 Å and in all at 5.44 Å. The spins form alternating (100) layers, 1.9 Å apart.", "This is the lowest state found from nine collinear starts. The list's distances and energies, per Gd, are from rougher runs with fewer k-points, on the structure relaxed from parallel spins. With the two compared states relaxed and with the full k-points, this state lies 1.3 meV per Gd below parallel spins. The order that is lowest in the list ends 1.2 meV per Gd above this one. The list leaves out further states, from +2.3 up."]}}